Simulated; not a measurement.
{"formula": "ScSbO3", "space_group": "C2/c", "property": "elastic stiffness", "method": {"name": "r²SCAN, from the stresses under strains of about 1% with the atoms relaxed, at 0 K", "program": "dft", "known_error": "In our tests of r²SCAN on semiconductors and insulators without moments, the bulk modulus was typically 6% from the measured one (167 crystals), and the shear modulus 4%, mostly too high (57)."}, "notes": ["The constants are the independent ones, in Voigt's notation, with x along a and y in the plane of a and b.", "The first three moduli are a polycrystal's, as Hill's means of Reuss's and Voigt's bounds, and they give the sound speeds and the Debye temperature. The hydrostatic bulk modulus is a single crystal's, in the limit of zero pressure. The minimum conductivity is Cahill's estimate of what vibrations alone would carry in the same solid fully disordered, at high temperature, and isn't the crystal's.", "An elastically stable crystal can still have unstable vibrations.", "The values leave out spin–orbit coupling.", "The remaining notes are on the crystal's structure and ground state.", "The gap in r²SCAN is typically 20 to 30% too narrow, by our tests."], "values": {"bulk_modulus_GPa": 74.0, "shear_modulus_GPa": 52.4, "young_modulus_GPa": 127, "poisson_ratio": 0.21, "elastically_stable": true, "elastic_constants_GPa": {"C11": 161, "C12": 24.8, "C13": 59.2, "C22": 101, "C23": 40.4, "C33": 195, "C44": 51.8, "C55": 59.1, "C66": 45.9, "C15": -2.1, "C25": 4.9, "C35": -10.5, "C46": -0.6}, "density_g_per_cm3": 5.12, "hydrostatic_bulk_modulus_GPa": 69.6, "bulk_modulus_bounds_GPa": [69.6, 78.4], "shear_modulus_bounds_GPa": [51.3, 53.5], "universal_anisotropy_index": 0.34, "bulk_over_shear_modulus": 1.41, "young_moduli_along_x_y_z_GPa": [141, 90.9, 161], "linear_compressibilities_along_x_y_z_per_TPa": [4.18, 7.99, 2.2], "longitudinal_sound_speed_km_per_s": 5.3, "transverse_sound_speed_km_per_s": 3.2, "mean_sound_speed_km_per_s": 3.54, "debye_temperature_K": 438, "minimum_lattice_thermal_conductivity_W_per_m_K": 1.1}, "structure": {"cell": {"a": 9.857, "b": 5.871, "c": 10.071, "beta": 106.9}, "sites": [["Sc", "4c", 0.25, 0.25, 0], ["Sc", "4e", 0, 0.2416, 0.25], ["Sb", "8f", 0.1418, 0.3444, 0.645], ["O", "8f", 0.0872, 0.328, 0.0904], ["O", "8f", 0.1468, 0.4614, 0.8331], ["O", "8f", 0.1662, 0.0404, 0.3636]], "relaxed_in": "r²SCAN", "starting_structure": "a guess, made by putting other elements into another crystal's structure, and relaxing or resizing it with learned potentials"}, "ground_state": {"method": "r²SCAN", "program": "dft", "energy_above_hull_meV_per_atom": 74, "magnetic_order": "none"}, "run_times": {"this_property": ["r²SCAN relaxation in a fixed cell for the elastic constants, 9 runs (20 atoms, 64 k-points): from 11 s (5 steps) to 32 s (6 steps) on 16 vCPUs, summing to 2.9 min."]}}